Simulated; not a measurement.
{"film": "amorphous In–Zn oxide (In:Zn = 1:3)", "defect": "one Cl in place of an O", "series": "Cl atoms in place of O in amorphous In–Zn oxide (In:Zn = 1:3), from site to site", "method": "Plane-wave PAW DFT in our DFT code, at the one k-point (¼, ¼, ¼) and at the film's own fixed lattice. r²SCAN found the structures, with the middle of a smooth cutoff at 330 eV in the searches and then at 540 eV. HSE06, DD-PBE0 and HISS are single points at those structures, at 510 eV. DD-PBE0 has 1/ε∞ = 0.252 of exact exchange, by the film's calculated ε∞, and HISS is a double range-separated hybrid. An even number of electrons was relaxed without spin, and then tested for a lower magnetic state in r²SCAN, but not in the hybrids. \"HSE06, relaxed\" is no single point, but has each structure converged again in HSE06. At each charge DFT relaxed starting structures about the site. Where a first round of those gave a form of the wanted sort, with an even number of electrons, a learned potential proposed more. The lowest form of that sort was taken, which needn't be the lowest in the cell. Where hops were searched, it then settled, step by step, into any lower minimum that it reaches with its charge kept, either over less than 0.2 eV or, if that minimum is no hop away, by a way no higher than its lowest hop. The film wasn't annealed about it. At +1 it's the ion Cl⁻ at the chosen O's site, or within 2.5 Å of it. At −1, r²SCAN searched for a form that traps two further electrons on metals, of which one lies within 4.2 Å of that site or of the ion. Where there is none, or the level (+1/−1) lies over the conduction edge, it's a shallow donor as far as this search shows, and any such trap is at most metastable. Its starts had the ion at or beside its site, so that form and level are for an ion that has had no time to diffuse away. Parting into a neutral vacancy and a distant ion is often lower, and is estimated apart, where both were calculated. That adds the vacancy's formation energy to that of the added ion that is its cell's lowest in r²SCAN, with no interaction or barrier. Charge 0 wasn't searched, since all three traps of one electron that we tested gave it to the band in a larger cell. A hop moves the defect by over 1.5 Å, or changes which anions are bonded to each other. It keeps its charge all the way, and in r²SCAN has a barrier back of at least 0.15 eV. Ways on which the charge leaves for a band weren't aimed at, and don't count. A move of under 2.5 Å counts only if the ion both loses a metal and gains one. Changing places with an O was hardly searched. A hop may only cross the void that it's in, and leaving that can take several times as much, so the lowest doesn't show how mobile it is. Its hops were aimed at places between the film's atoms. Most leave its own site vacant, though an O may move in. Those by way of a second vacancy, which may be far lower, weren't searched. A hop's barrier is r²SCAN's highest saddle over the start, with no zero-point energy or correction for images. Where it has several, those within 0.1 eV of that one were tested too, and some lower ones, as where its prefactor is large. Its rate adds the waiting time over any of them that lengthens the wait by a quarter or more in some method. An untested one may still be the slowest. A rate is along that one way, and counts no time in any minimum but the start. A hop's end may fall further. A single hop may be undone, so these aren't the activation energies of diffusion. Climbing-image nudged elastic bands (NEBs) ran towards the likeliest neighbouring minima. A saddle was sought at each hump, and any that converged was relaxed down both sides, until saddles, or NEBs with no hump, joined the two ends, or a few rounds had run. The lowest hops found are given, with each sort of end in turn. Rates are from harmonic transition-state theory with quantum modes and no thermal expansion, times Skodje and Truhlar's tunnelling factor for a parabolic barrier. A prefactor is one saddle's rate divided by exp(−barrier/kT), so it includes the zero-point energy, which the barrier leaves out. Every method's rate has r²SCAN's prefactor, in which any other mode within 15 cm⁻¹ of zero counts as 15. The modes are the whole cell's, at the lower cutoff. Structures and charges are r²SCAN's. A way that was still unjoined after a few rounds of NEBs was dropped, unless those put it under every joined hop, in which case more were run. In, Ga and Zn count as bonded to O, F or N within 2.65, 2.35 and 2.5 Å, and to Cl within 0.35 more. Two anions are bonded within 2.1 Å, or 2.3 with Cl. A metal's count of O leaves out an added O₂. Its bond to O is broken or made if it passes that length by 0.15 Å on both sides.", "film's_making": "The film is modelled by 7 cubic, periodic and stoichiometric cells of 153 atoms, with no surface and no hydrogen of their own. A learned potential cooled each from a melt, at 30 K/ps from 1,900 to 700 K, at no pressure. Most compositions were cooled more slowly, but those like this one then tend to crystallise. 3 more of this film's cells were dropped for beginning to crystallise. r²SCAN relaxed the cells to zero pressure, though a cube keeps a shear stress of about 1 GPa, and aged them: it put a vacancy (neutral, and +2) or a proton at each O, or a hydride beside each metal atom, relaxed, undid that and relaxed again, and kept any form that was over 0.04 eV lower with no O–O or metal–metal bond. A wider search can still find lower ones. A sputtered or ALD film isn't made so, and its structure may differ.", "known_errors": "At 14 sites of seven such defects in two compositions, r²SCAN's search was repeated with about twice the starts and paths. Two, of F and Cl in an O's place, found lower starts and hadn't ended. Of the others' 14 lowest barriers, eight stayed within 0.05 eV, and six fell, by 3 to 23%, so a lower hop is often missed. Converged again in cells four times as large, in r²SCAN at the lower cutoff, 13 barriers moved by 0.06 eV (root mean square; 4% of their mean), and one of them by about 20%. Another, which moves 26 atoms, didn't converge there. At the same structures, 94 r²SCAN barriers, none of them O₂'s, differed in VASP by 0.05 eV (root mean square; 4% of their mean), and the oxide ion's by 9%. Against the RPA at the same structures, 131 barriers of F, Cl, N₂ and the oxide ion differed by 8% in r²SCAN, 4% in HSE06, 5% in DD-PBE0 and 14% in HISS (root mean squares, over their mean of 1.3 eV). These defects' prefactors weren't tested, and nor was the harmonic approximation.", "lab_check": "We know of no measured barrier or rate that is surely this defect's, so these values are unchecked.", "cell": {"atoms": "In18 Zn54 O81", "side_Å": 12.42, "film's_density_g/cm³": 6.03}, "site": "cell 7, site 131 (InZn3), an O that was chosen at random, apart from its cell's others", "charges": [{"charge": "+1", "start": {"it_is": "a chloride ion", "its_anions": [{"atom": "Cl", "its_metals_(and_how_many_O_each_has)": "In at 2.41 Å (4 O), Zn at 2.44 Å (4 O), Zn at 2.46 Å (4 O), Zn at 2.57 Å (3 O)", "Bader_charge_e": -0.64}]}, "search": "18 relaxations at neighbouring places, 20 NEBs and 19 saddles, some of which may be the same", "hops": [{"hop": "Cl moves to another place", "its_move_Å": 4.01, "its_metals": {"kept": "none", "lost": "InZn3", "gained": "In2Zn3"}, "from_its_site_at_the_start_and_the_end_Å": [0.2, 4.2], "an_O_ends_within_1_Å_of_where_it_was": false, "saddles_on_the_way": 4, "film's_change": {"furthest_move": "Cl by 4.01 Å", "move_over_0.5_Å": "1 Cl, 6 O and 6 Zn", "bonds_broken": "2 In–O and 4 Zn–O", "bonds_made": "2 In–O and 5 Zn–O"}, "saddle": {"its_unstable_mode_moves_most": "Cl", "its_anions": [{"atom": "Cl", "its_metals_(and_how_many_O_each_has)": "Zn at 2.36 Å (3 O), In at 2.61 Å (4 O), Zn at 2.73 Å (4 O)", "Bader_charge_e": -0.67}], "atoms_within_3.5_Å_of_the_moving_Cl_xyz": "Cl 0.00 0.00 0.00; Zn -1.19 -0.10 -2.03; In 1.51 -2.09 0.38; Zn 1.52 2.14 0.75; O 0.69 2.54 -0.93; O 1.00 1.12 2.37; O 0.00 -2.73 -0.96; O -2.61 -0.99 -1.09; Zn -0.96 1.40 2.47; Zn 0.70 -0.76 2.97; O 0.37 -2.48 2.08; In -1.96 -2.80 -0.18; In -1.35 3.02 -0.95", "imaginary_wavenumber_cm⁻¹": 55}, "end": {"it_is": "a chloride ion", "its_anions": [{"atom": "Cl", "its_metals_(and_how_many_O_each_has)": "Zn at 2.36 Å (3 O), Zn at 2.57 Å (4 O), Zn at 2.66 Å (5 O), In at 2.78 Å (6 O), In at 2.91 Å (5 O)", "Bader_charge_e": -0.7}]}, "end_over_the_start_eV": {"r²SCAN": 1.22, "HSE06": 1.27, "DD-PBE0": 1.27, "HISS": 1.32, "HSE06, relaxed": 1.26}, "barrier_eV": {"r²SCAN": 1.55, "HSE06": 1.61, "DD-PBE0": 1.6, "HISS": 1.53, "HSE06, relaxed": 1.6}, "barrier's_range_across_methods": {"eV": 0.08, "percent_of_their_mean": 5}, "repeats": [{"method": "Exact exchange with RPA correlation in our DFT code, on r²SCAN's orbitals, with a screening cutoff of 200 eV and at the same k-point and structures. The program warns of so coarse a mesh, but in one InGaZnO₄ cell a 2×2×2 one moved a level and two barriers of vacancies or H by under 0.01 eV (about 1% of a barrier).", "barrier_eV": 1.75}], "zero-point_change_eV": 0.09, "rates": {"100 °C": {"prefactor_THz": 0.041, "log10_of_the_rate_per_second": {"r²SCAN": -10.4, "HSE06": -11.1, "DD-PBE0": -11.0, "HISS": -10.0, "HSE06, relaxed": -10.9}, "range_in_decades": 1.1}, "250 °C": {"prefactor_THz": 0.063, "log10_of_the_rate_per_second": {"r²SCAN": -4.2, "HSE06": -4.7, "DD-PBE0": -4.6, "HISS": -3.9, "HSE06, relaxed": -4.6}, "range_in_decades": 0.8}, "400 °C": {"prefactor_THz": 0.075, "log10_of_the_rate_per_second": {"r²SCAN": -0.8, "HSE06": -1.1, "DD-PBE0": -1.1, "HISS": -0.6, "HSE06, relaxed": -1.1}, "range_in_decades": 0.6}}, "notes": ["Much of the cell rearranges on the way, so its barrier and prefactor may depend strongly on the cell's size."]}], "barriers_of_the_other_hops_that_were_found,_in_r²SCAN_at_the_lower_cutoff_eV": [1.61, 1.75, 2.84], "notes": ["r²SCAN's search also met a minimum 0.62 eV under the start, with the defect 4.0 Å away and 20 of the atoms moved by over 0.5 Å. That may be a gain of the film's own."]}], "note_on_the_runs": "A run of rough relaxations has up to four, with the time of all and the steps of the longest.", "run_times": ["rough r²SCAN relaxations of a search, in our DFT code, 5 runs (153 atoms): 523 to 1,719 s each on 4 vCPUs (AMD EPYC, Intel Xeon).", "rough r²SCAN bands, with their saddles and descents, in our DFT code, 20 runs (153 atoms): 255 to 6,739 s each on 4 vCPUs (AMD EPYC, Intel Xeon).", "r²SCAN saddle search and single point, in our DFT code (153 atoms): 500 s on 8 vCPUs (Intel Xeon).", "single points in HSE06, DD-PBE0, HISS, with the search for lower states, in our DFT code, 2 runs (153 atoms): 35 to 36 s each on one H100.", "HSE06 saddle search and single point, in our DFT code (153 atoms): 25 s on one H100.", "r²SCAN relaxation and single point, in our DFT code (153 atoms): 160 s on 8 vCPUs (Intel Xeon).", "HSE06 relaxation and single point, in our DFT code (153 atoms): 23 s on one H100.", "the whole cell's rough r²SCAN force constants, by finite differences, in our DFT code, 2 runs (153 atoms): 141 to 150 s each on one H100.", "single point with r²SCAN, then the RPA, in our DFT code, 2 runs (153 atoms): 73 s each on one H100."]}